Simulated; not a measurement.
{"series": "Selective deposition: Si(OH)(OtBu)₃ [tris(tert-butoxy)(hydroxy)silane] on a layer of each inhibitor on bare W(110)", "what_changes": "the inhibitor", "about": "These values are gathered from the members' own records, and the series may have further members that aren't given here. A pair of members is compared in the methods that have both. The methods disagree on it if two put it in opposite orders, each by more than any stated margin, and it's otherwise too close to tell if one is within that margin. Signs are counted likewise. A percentage is null where the mean size is within the margin. Agreement between methods doesn't show that they're right.", "quantities": [{"quantity": "the whole precursor's adsorption energy on the full layer, in eV", "methods_and_checks": ["Plane-wave PAW DFT on slabs in the DFT code. Learned potentials proposed the structures, r²SCAN+rVV10 converged them, and any other method is a single point on those. Energies have no zero-point terms. Each member has the fastest of its searched reactions, by transition-state theory at 250 °C and 10 Pa, so the sort can change along the series. A product can fall back until its by-product leaves, or until a further step uses it up, which is assumed to take a second. An H atom that splits off an arriving molecule on a metal is assumed not to return. The layer is one packing in a small periodic cell, on an ideal slab, and a missing molecule repeats in every cell. A real layer has a range of gaps, and boundaries and dirt, and can spread aside to make room. A co-reactant can also change it, as by hydrolysing a silane's remaining ligands. So these numbers don't say whether a real film grows. No barrier in a layer has been checked against a measurement. Forty cases on layers were searched again, from another seed and with twice the effort. In r²SCAN+rVV10, 76 bound states moved by 0.06 eV on average (5% of the binding), and three were lower by 0.2 to 0.9 eV. 126 reactions' tops moved by 0.15 eV (13% of their mean distance from the gas's level): 12 were lower by 0.2 to 1.3 eV, and 14 higher by 0.2 to 1.0. So the fastest rate at 250 °C moved over a hundredfold on 17 of 75 faces. Both searches share their potentials and their rules for sites, and can miss the same path. These are calculated steps on ideal slabs, and no forecast of whether or where a film grows, even where the methods agree. A rule that we built on such steps called 22 of 50 published cases of selective deposition rightly (44%), where always saying “no selectivity” gets 25."], "members": [{"member": "SiMe₃(NMe₂) [(dimethylamino)trimethylsilane]", "r²SCAN+rVV10": -0.85, "rev-vdW-DF2": -0.78, "optB88-vdW": -1.13}, {"member": "aniline", "r²SCAN+rVV10": -1.13, "rev-vdW-DF2": -0.95, "optB88-vdW": -1.31}]}, {"quantity": "the energy of the fastest reaction's top on the full layer, from the reactants, in eV", "methods_and_checks": ["Plane-wave PAW DFT on slabs in the DFT code. Learned potentials proposed the structures, r²SCAN+rVV10 converged them, and any other method is a single point on those. Energies have no zero-point terms. Each member has the fastest of its searched reactions, by transition-state theory at 250 °C and 10 Pa, so the sort can change along the series. A product can fall back until its by-product leaves, or until a further step uses it up, which is assumed to take a second. An H atom that splits off an arriving molecule on a metal is assumed not to return. The layer is one packing in a small periodic cell, on an ideal slab, and a missing molecule repeats in every cell. A real layer has a range of gaps, and boundaries and dirt, and can spread aside to make room. A co-reactant can also change it, as by hydrolysing a silane's remaining ligands. So these numbers don't say whether a real film grows. No barrier in a layer has been checked against a measurement. Forty cases on layers were searched again, from another seed and with twice the effort. In r²SCAN+rVV10, 76 bound states moved by 0.06 eV on average (5% of the binding), and three were lower by 0.2 to 0.9 eV. 126 reactions' tops moved by 0.15 eV (13% of their mean distance from the gas's level): 12 were lower by 0.2 to 1.3 eV, and 14 higher by 0.2 to 1.0. So the fastest rate at 250 °C moved over a hundredfold on 17 of 75 faces. Both searches share their potentials and their rules for sites, and can miss the same path. These are calculated steps on ideal slabs, and no forecast of whether or where a film grows, even where the methods agree. A rule that we built on such steps called 22 of 50 published cases of selective deposition rightly (44%), where always saying “no selectivity” gets 25."], "members": [{"member": "SiMe₃(NMe₂) [(dimethylamino)trimethylsilane]", "note": "Si(OH)(OtBu)₃ → Si(OtBu)₃* + OH*, where the product has changes beyond this equation (1 O–H bond parted and 1 Si–H bond formed). Its product has no bond to the surface, and may desorb. The single point of the reaction's top lies 0.15 eV below the run that made its structure, so the two are probably in different electronic states. Somewhere on its path other bonds changed too, or an inhibitor was pushed up.", "r²SCAN+rVV10": 2.48, "rev-vdW-DF2": 2.5, "optB88-vdW": 2.08}, {"member": "aniline", "note": "[C₆H₆N]* + Si(OH)(OtBu)₃ → OH* + [C₆H₆N]Si(OtBu)₃*, where the inhibitor's group is in square brackets.", "r²SCAN+rVV10": 0.37, "rev-vdW-DF2": 0.7, "optB88-vdW": 0.35}]}, {"quantity": "the whole precursor's adsorption energy on the layer with one molecule missing, in eV", "methods_and_checks": ["Plane-wave PAW DFT on slabs in the DFT code. Learned potentials proposed the structures, r²SCAN+rVV10 converged them, and any other method is a single point on those. Energies have no zero-point terms. Each member has the fastest of its searched reactions, by transition-state theory at 250 °C and 10 Pa, so the sort can change along the series. A product can fall back until its by-product leaves, or until a further step uses it up, which is assumed to take a second. An H atom that splits off an arriving molecule on a metal is assumed not to return. The layer is one packing in a small periodic cell, on an ideal slab, and a missing molecule repeats in every cell. A real layer has a range of gaps, and boundaries and dirt, and can spread aside to make room. A co-reactant can also change it, as by hydrolysing a silane's remaining ligands. So these numbers don't say whether a real film grows. No barrier in a layer has been checked against a measurement. Forty cases on layers were searched again, from another seed and with twice the effort. In r²SCAN+rVV10, 76 bound states moved by 0.06 eV on average (5% of the binding), and three were lower by 0.2 to 0.9 eV. 126 reactions' tops moved by 0.15 eV (13% of their mean distance from the gas's level): 12 were lower by 0.2 to 1.3 eV, and 14 higher by 0.2 to 1.0. So the fastest rate at 250 °C moved over a hundredfold on 17 of 75 faces. Both searches share their potentials and their rules for sites, and can miss the same path. These are calculated steps on ideal slabs, and no forecast of whether or where a film grows, even where the methods agree. A rule that we built on such steps called 22 of 50 published cases of selective deposition rightly (44%), where always saying “no selectivity” gets 25."], "members": [{"member": "SiMe₃(NMe₂) [(dimethylamino)trimethylsilane]", "r²SCAN+rVV10": -1.42, "rev-vdW-DF2": -1.26, "optB88-vdW": -1.67}, {"member": "aniline", "r²SCAN+rVV10": -1.57, "rev-vdW-DF2": -1.34, "optB88-vdW": -1.7}]}, {"quantity": "the energy of the fastest reaction's top on the layer with one molecule missing, from the reactants, in eV", "methods_and_checks": ["Plane-wave PAW DFT on slabs in the DFT code. Learned potentials proposed the structures, r²SCAN+rVV10 converged them, and any other method is a single point on those. Energies have no zero-point terms. Each member has the fastest of its searched reactions, by transition-state theory at 250 °C and 10 Pa, so the sort can change along the series. A product can fall back until its by-product leaves, or until a further step uses it up, which is assumed to take a second. An H atom that splits off an arriving molecule on a metal is assumed not to return. The layer is one packing in a small periodic cell, on an ideal slab, and a missing molecule repeats in every cell. A real layer has a range of gaps, and boundaries and dirt, and can spread aside to make room. A co-reactant can also change it, as by hydrolysing a silane's remaining ligands. So these numbers don't say whether a real film grows. No barrier in a layer has been checked against a measurement. Forty cases on layers were searched again, from another seed and with twice the effort. In r²SCAN+rVV10, 76 bound states moved by 0.06 eV on average (5% of the binding), and three were lower by 0.2 to 0.9 eV. 126 reactions' tops moved by 0.15 eV (13% of their mean distance from the gas's level): 12 were lower by 0.2 to 1.3 eV, and 14 higher by 0.2 to 1.0. So the fastest rate at 250 °C moved over a hundredfold on 17 of 75 faces. Both searches share their potentials and their rules for sites, and can miss the same path. These are calculated steps on ideal slabs, and no forecast of whether or where a film grows, even where the methods agree. A rule that we built on such steps called 22 of 50 published cases of selective deposition rightly (44%), where always saying “no selectivity” gets 25."], "members": [{"member": "SiMe₃(NMe₂) [(dimethylamino)trimethylsilane]", "note": "Si(OH)(OtBu)₃ → Si(OtBu)₃* + OH*.", "r²SCAN+rVV10": -0.14, "rev-vdW-DF2": 0.21, "optB88-vdW": -0.04}, {"member": "aniline", "note": "[C₆H₆N]* + Si(OH)(OtBu)₃ → OH* + [C₆H₆N]Si(OtBu)₃*, where the inhibitor's group is in square brackets. Its top is a constrained structure, and no saddle.", "r²SCAN+rVV10": -0.46, "rev-vdW-DF2": -0.17, "optB88-vdW": -0.5}]}]}